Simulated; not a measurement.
{"formula": "V3Fe", "space_group": "P4/mmm", "property": "orbital make-up of the electronic states", "method": {"name": "r²SCAN, with Löwdin's projections of the states", "program": "our DFT code", "known_error": "In our tests on 61 crystals, our DFT code and VASP agreed within 0.05 eV on a centre and 1 point on a share nine times in ten, but another choice of orbitals often changes a share by 10 to 60% of itself, and typically moves a centre by 0.1 eV, or by 0.3 for an early metal's d and 0.7 for a metal's p."}, "notes": ["Our DFT code projects the states on free atoms' orbitals, made orthogonal by Löwdin's method, and our own script averages over energy, so counts and shares are approximate.", "A shell's centre is the mean energy of the middle 80% of its filled states, over all its element's atoms, and its marks are the means around their 10% and 90% points. Its count includes its share of the bonds, so a formally empty shell has one too.", "Energies are from the Fermi level, and states are counted down to −12 eV, or −17 for V 3d. A shell may have gaps between its marks, so its centre is a mean and needn't be a level. Weight in a distant band can pull a mark far out, and the centre too.", "Densities of states are of both spins, and are converged to about 5%, except beside narrow peaks and in dips. Those at the Fermi level are averaged over about 0.1 eV, so beside a steep edge they take in its tail.", "The rest of the states lies in shells that aren't named, such as most elements' outer s, or in no orbital, as between the atoms. Most metals' empty p shells aren't projected on, so their neighbours' counts and shares take in part of that weight.", "The remaining notes are on the crystal's structure and ground state.", "r²SCAN can give a metal moments that are too large, or that the real one lacks, and can choose the wrong order."], "values": {"filled_shells": {"V 3d": {"electrons_per_atom": 4.0, "centre_eV": -1.65, "lower_mark_eV": -3.4, "upper_mark_eV": -0.4}, "Fe 3d": {"electrons_per_atom": 6.8, "centre_eV": -2.54, "lower_mark_eV": -3.9, "upper_mark_eV": -0.9}}, "states_at_the_fermi_level_per_eV_per_atom": 0.65, "mean_states_per_eV_per_atom_in_ranges_from_the_fermi_level": {"−1.5 to 0 eV": 1.41, "−0.3 to 0 eV": 0.78, "0 to 0.3 eV": 0.65, "0 to 1.5 eV": 0.91}, "shares_at_the_fermi_level_percent": {"V 3d": 73, "Fe 3d": 11, "the rest": 16}, "states_at_the_fermi_level_per_eV_per_atom_of_its_element": {"V 3d": 0.63, "Fe 3d": 0.28}}, "structure": {"cell": {"a": 2.941, "c": 5.892}, "sites": [["V", "1a", 0, 0, 0], ["V", "2h", 0.5, 0.5, 0.2543], ["Fe", "1b", 0, 0, 0.5]], "relaxed_in": "r²SCAN", "starting_structure": "a guess, made by putting other elements into another crystal's structure, and relaxing or resizing it with learned potentials"}, "ground_state": {"method": "r²SCAN", "program": "our DFT code", "energy_above_hull_meV_per_atom": 0, "magnetic_order": "ferrimagnetic"}, "notes_on_the_results": {"notes": ["Within 1.5 eV of the Fermi level the density of states, per eV and atom and averaged over about 0.1 eV, is highest (1.73) at −1.35 eV. Within 1.5 eV of the Fermi level it is lowest (0.63) at +0.10 eV."]}, "run_times": {"this_property": ["Our DFT code, r²SCAN single point with density of states (4 atoms, 864 k-points, 5,324-point k-mesh for the density of states, spin-polarised): 98 s on 4 vCPUs (Intel Xeon)."]}}